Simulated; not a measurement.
{"series": "Pairs of Y on a site of Zr with a defect on a site of O in polar Hf0.5Zr0.5O2 with its cations ordered, at the charge +1", "what_changes": "the partner", "about": "These values are gathered from the members' own records, and the series may have further members that aren't given here. A pair of members is compared in the methods that have both. The methods disagree on it if two put it in opposite orders, each by more than any stated margin, and it's otherwise too close to tell if one is within that margin. Signs are counted likewise. A percentage is null where the mean size is within the margin. Agreement between methods doesn't show that they're right.", "quantities": [{"quantity": "the relaxation volume with the Fermi level tied to the conduction band's edge, in Å³", "methods_and_checks": ["Plane-wave PAW DFT, from supercells' stresses, with each method on its own lattice. Against measurements, and as a share of their mean size, HSE06 missed the volumes of 12 dopants in Si, Ge, GaAs and diamond by 20% on average, the pressure shifts of 16 levels in Si, Ge, GaAs and InP by 19%, and the traceless dipoles of 6 defects in Si and diamond by 26%, with every clear sign right. Most of those levels' shifts are largely the band's own. No other host was checked, and so no oxide or nitride."], "members": [{"member": "C on a site of O", "HSE06": 11.6, "DD-r²SCAN": 11.8, "r²SCAN": 11.9}, {"member": "N on a site of O", "HSE06": 13.2, "DD-r²SCAN": 13.3, "r²SCAN": 13.4}, {"member": "a vacancy of O", "HSE06": 6.5, "DD-r²SCAN": 6.8, "r²SCAN": 6.7}], "agreement": {"margin": 0.7, "all methods": {"on_each_member's_sign": {"agree": 3, "disagree": 0}, "on_each_pair's_order": {"agree": 3, "disagree": 0}}, "DD-r²SCAN against HSE06": {"on_each_member's_sign": {"agree": 3, "disagree": 0}, "on_each_pair's_order": {"agree": 3, "disagree": 0}, "mean_difference": 0.2, "mean_absolute_difference_as_percent_of_the_mean_size": 1.9, "mean_absolute_difference_in_changes_between_members_as_percent_of_their_mean_size": 3.0}, "r²SCAN against HSE06": {"on_each_member's_sign": {"agree": 3, "disagree": 0}, "on_each_pair's_order": {"agree": 3, "disagree": 0}, "mean_difference": 0.233, "mean_absolute_difference_as_percent_of_the_mean_size": 2.2, "mean_absolute_difference_in_changes_between_members_as_percent_of_their_mean_size": 1.5}}}]}